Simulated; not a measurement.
{"reaction": "Zn(CH3)2 + BH3 → ZnH(CH3) + BH2CH3", "what": "Exchange of ligands in the gas: CH3 on Zn changes places with H on the B of BH3.", "about": "One reaction of two uncharged molecules in the gas. The first is a precursor for atomic layer or chemical vapour deposition, a fragment of one or the product of its earlier exchanges, and the other a co-reactant, etchant, by-product or radical that it may meet. Such reactions run where doses overlap, and are only analogues of those on a surface. The reaction was listed by rule, so the same pair may react faster in another way, and its molecules may never have been made. Each is taken as a monomer, though some, such as BH3 and many of Al's, dimerise. Formulas show which atoms are joined, and no multiple bonds.", "method": {"program": "PySCF 2.15.1, in Gaussian basis sets with density fitting. Elements beyond Kr have scalar-relativistic core potentials, and lighter ones no relativity.", "search": "The learned potential OrbMol-v2 searched each molecule's shapes, conformers and spins. It sought the path from random guesses with the bonds half made, and by drawing the free molecules together, and followed each saddle down on both sides. Isomers of one complex are taken to interconvert freely.", "structures": "The lowest few forms of each molecule and the lowest path's saddles were relaxed in ωB97X-D3(BJ), in def2-TZVP with def2-SVP on C and H. So were that path's intermediates, and the reactants' complex and the deepest one where the potential binds them by over 34 kJ/mol, in one whole spin. That functional also gave the harmonic vibrations (by finite differences), the dipoles, the Mayer bond orders and the Hirshfeld charges, whose free atoms are spherical, spin-restricted Hartree–Fock ones.", "energies": "Single points on those structures in def2-TZVPD, with no counterpoise correction. ωB97M-V is the main method, and each molecule has the spin that is lowest in it. Open shells are unrestricted, and so is a singlet saddle, pair's complex or molecule with a partly filled d shell, where ωB97X-D3(BJ) finds that lower. Those states were tested for stability only in that functional, from which the others start. The d⁰ molecules of Cr, Ru and Os were tested too, unless a doubt says otherwise, but are taken as open shells only where all four functionals prefer that by 8 kJ/mol or more, since exact exchange favours it. Other singlet molecules are restricted and untested. r²SCAN has no exact exchange, and usually puts barriers too low. Spin–orbit coupling is left out, but for the levels of free O, OH and halogen atoms, which are from separate first-order PBE0 runs in our DFT code.", "CCSD(T)": "On restricted Hartree–Fock orbitals with a frozen core, in def2-TZVPP, plus MP2's change on going to def2-QZVPP. It isn't extrapolated to a complete basis. Transition metals' outer s and p shells, and the d shells of Ga to Br and In to I, are correlated in these valence bases with no counterpoise correction, which overbinds their saddles and complexes (by up to 26 kJ/mol, or 39%, in a few tests in MP2).", "thermal_terms": "Ideal gases at 1 bar, of rigid rotors with unscaled harmonic vibrations, each in one conformer. The entropy of modes under about 100 cm⁻¹ is damped by Grimme's formula. All the methods share these terms.", "rates": "Transition-state theory from the free reactants over each saddle, with Eckart's tunnelling. That is in series with their meeting, as hard spheres 5 Å across, and with the products' parting, by detailed balance with such a meeting (or for a single product, with its falling apart at kT/h). They're forward rates, in the limit of high pressure, with any complex in a steady state. An error of 10 kJ/mol changes one eightfold at 300 °C. The shared entropies' error can be tenfold too, and isn't in the spread."}, "known_errors": ["Against measurements on small molecules, ωB97M-V missed three of our five marks. Its reaction enthalpies are off by 7 kJ/mol on average (8%) in 27 cases with no transition metal, which passed, and by 20 (24%) in 14 with one, which missed. Its 16 rates of abstraction are off threefold on average, which passed. Its 12 other rates are off twentyfold, and their changes between like cases by 106%, which missed. The worst are its only two of transition metals: Ti(NMe2)4 with NH3 is ten million times too slow, for no known reason, and Fe(CO)4 with H2, which changes spin, 20,000 times too fast. Its 20 activation energies are off by 7 kJ/mol (42%), which missed. In that order CCSD(T), which lacks that Ti case, is off by 6%, 16%, elevenfold, eightfold and 21%. Four more cases have no calculated rate. Nearly all the rates are of silanes and germanes, and none is of Mo, W, Ru, Rh or Ir, nor of an exchange between centres, a silylation, an addition to an oxo or a transfer of O.", "In 47 random cases with a rate, most of them small, a separate search from other random starts gave one over ten times higher in 1 (2%), by 300,000 times, and over ten times lower in 2.", "DFT refines only the potential's lowest saddle for a stage, unless that fails. "], "molecules": {"Zn(CH3)2": {"spin": "singlet", "reacting_bonds": ["Zn–C 1.94 Å, order 1.01"], "charges_e": ["Zn +0.48"], "dipole_D": 0.0, "symmetry_number": 6}, "BH3": {"spin": "singlet", "reacting_bonds": ["B–H 1.20 Å, order 0.98"], "charges_e": ["B +0.18"], "dipole_D": 0.0, "symmetry_number": 6}, "ZnH(CH3)": {"spin": "singlet", "reacting_bonds": ["Zn–H 1.54 Å, order 0.94"], "charges_e": ["Zn +0.41"], "dipole_D": 0.52, "symmetry_number": 3}, "BH2CH3": {"spin": "singlet", "reacting_bonds": ["B–C 1.56 Å, order 1.16"], "charges_e": ["B +0.18"], "dipole_D": 0.71, "symmetry_number": 1}}, "reaction_enthalpy_at_298_K_kJ_mol": {"ωB97M-V": -30.1, "PW6B95-D3(BJ)": -29.5, "PBE0-D3(BJ)": -31.6, "r²SCAN-D4": -31.5, "CCSD(T)": -17.9, "range": "13.7 kJ/mol, 49% of their mean size", "signs": "agree"}, "of_which_zero_point_kJ_mol": 1.5, "reaction_entropy_at_298_K_J_mol_K": 9.6, "ωB97M-V_reaction_free_energy_at_1_bar_kJ_mol": {"100 °C": -34.1, "200 °C": -35.6, "300 °C": -37.2, "400 °C": -38.8}, "paths": [{"whole_spin": "singlet", "tries": 64, "path": "The lowest found. A lower one may exist.", "stages": [{"no_barrier": "On the potential the free reactants can fall together into the products' complex with no barrier. ωB97X-D3(BJ) single points at 25 places on that approach, from +2 to -150 kJ/mol over those molecules in their lowest spins, show none over 4 kJ/mol, though one between two of them wouldn't show, and that functional and basis tend to bind more than ωB97M-V does."}], "lowest_complexes_found": [{"what": "the products' complex", "enthalpy_over_the_free_reactants_at_298_K_kJ_mol": {"ωB97M-V": -127.6, "PW6B95-D3(BJ)": -137.6, "PBE0-D3(BJ)": -147.3, "r²SCAN-D4": -144.8, "range": "19.7 kJ/mol, 14% of their mean size", "signs": "agree"}, "entropy_at_298_K_J_mol_K": -130.0, "parting": ["Zn–C 3.38 Å, order 0.00", "B–H 1.30 Å, order 0.57"], "forming": ["Zn–H 1.76 Å, order 0.40", "B–C 1.60 Å, order 1.16"], "other_bonds_between_the_two": ["Zn–B 2.15 Å, order 0.26", "Zn–H 1.76 Å, order 0.40"], "charge_on_the_first_reactants_atoms_e": 0.24}]}], "rates": {"no_saddle": "The methods enter only by the reaction's free energy, so their agreement says nothing of the rate's error.", "°C": [100, 200, 300, 400], "log10_rate_constant_cm3_per_molecule_and_s": {"hard spheres": [-9.2, -9.1, -9.1, -9.1]}, "ωB97M-V_log10_chance_per_collision": [0.0, 0.0, 0.0, 0.0], "ωB97M-V_limited_at_300_°C_by": "the reactants' meeting, so this is only a ceiling, and the need to line up can make the real rate far lower"}, "run_times": ["search over shapes, conformers and spins, with the learned potential OrbMol-v2, 4 runs (4 to 9 atoms): 12 to 19 s each on 4 vCPUs (AMD EPYC, Intel Xeon).", "ωB97X-D3(BJ) relaxations and vibrations, and single points in four functionals, in PySCF, 4 runs (4 to 9 atoms): 14 to 146 s each on 4 vCPUs (AMD EPYC, Intel Xeon).", "search for a reaction's path, with the learned potential OrbMol-v2 (13 atoms): 302 s on 16 vCPUs (AMD EPYC).", "ωB97X-D3(BJ) single points along a path, in PySCF (13 atoms): 87 s on 8 vCPUs (AMD EPYC).", "ωB97X-D3(BJ) relaxation of a complex, its vibrations, and single points in four functionals, in PySCF (13 atoms): 143 s on 8 vCPUs (AMD EPYC).", "CCSD(T) in a triple-zeta basis, and MP2 in that and a quadruple-zeta one, in PySCF (9 atoms): 268 s on 8 vCPUs (Intel Xeon).", "CCSD(T) in a triple-zeta basis, and MP2 in that and a quadruple-zeta one, in PySCF, 3 runs (4 to 7 atoms): 5 to 97 s each on 4 vCPUs (AMD EPYC)."]}